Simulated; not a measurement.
{"film": "amorphous In–Ga oxide (In:Ga = 3:1)", "defect": "one added Cl", "series": "Added Cl atoms in amorphous In–Ga oxide (In:Ga = 3:1), from site to site", "method": "Plane-wave PAW DFT in our DFT code, at the one k-point (¼, ¼, ¼) and at the film's own fixed lattice. r²SCAN found the structures, with the middle of a smooth cutoff at 330 eV in the searches and then at 540 eV. HSE06, DD-PBE0 and HISS are single points at those structures, at 510 eV. DD-PBE0 has 1/ε∞ = 0.255 of exact exchange, by the film's calculated ε∞, and HISS is a double range-separated hybrid. An even number of electrons was relaxed without spin, and then tested for a lower magnetic state in r²SCAN, but not in the hybrids. \"HSE06, relaxed\" is no single point, but has each structure converged again in HSE06. At each charge DFT relaxed starting structures about the site. Where a first round of those gave a form of the wanted sort, with an even number of electrons, a learned potential proposed more. The lowest form of that sort was taken, which needn't be the lowest in the cell. Where hops were searched, it then settled, step by step, into any lower minimum that it reaches with its charge kept, either over less than 0.2 eV or, if that minimum is no hop away, by a way no higher than its lowest hop. The film wasn't annealed about it. Only the ion Cl⁻ was searched, between the film's atoms or in the place of an O that it pushes out. The first starts lay within about 3.5 Å of the chosen O, and were followed wherever they relaxed to. A hop moves the defect by over 1.5 Å, or changes which anions are bonded to each other. It keeps its charge all the way, and in r²SCAN has a barrier back of at least 0.15 eV. Ways on which the charge leaves for a band weren't aimed at, and don't count. A move of under 2.5 Å counts only if the ion both loses a metal and gains one. Changing places with an O was hardly searched. A hop may only cross the void that it's in, and leaving that can take several times as much, so the lowest doesn't show how mobile it is. A hop's barrier is r²SCAN's highest saddle over the start, with no zero-point energy or correction for images. Where it has several, those within 0.1 eV of that one were tested too, and some lower ones, as where its prefactor is large. Its rate adds the waiting time over any of them that lengthens the wait by a quarter or more in some method. An untested one may still be the slowest. A rate is along that one way, and counts no time in any minimum but the start. A hop's end may fall further. A single hop may be undone, so these aren't the activation energies of diffusion. Climbing-image nudged elastic bands (NEBs) ran towards the likeliest neighbouring minima. A saddle was sought at each hump, and any that converged was relaxed down both sides, until saddles, or NEBs with no hump, joined the two ends, or a few rounds had run. The lowest hops found are given, with each sort of end in turn. Rates are from harmonic transition-state theory with quantum modes and no thermal expansion, times Skodje and Truhlar's tunnelling factor for a parabolic barrier. A prefactor is one saddle's rate divided by exp(−barrier/kT), so it includes the zero-point energy, which the barrier leaves out. Every method's rate has r²SCAN's prefactor, in which any other mode within 15 cm⁻¹ of zero counts as 15. The modes are the whole cell's, at the lower cutoff. Structures and charges are r²SCAN's. A way that was still unjoined after a few rounds of NEBs was dropped, unless those put it under every joined hop, in which case more were run. In, Ga and Zn count as bonded to O, F or N within 2.65, 2.35 and 2.5 Å, and to Cl within 0.35 more. Two anions are bonded within 2.1 Å, or 2.3 with Cl. A metal's count of O leaves out an added O₂. Its bond to O is broken or made if it passes that length by 0.15 Å on both sides.", "film's_making": "The film is modelled by 8 cubic, periodic and stoichiometric cells of 180 atoms, with no surface and no hydrogen of their own. A learned potential cooled each from a melt, at 10 K/ps from 1,900 to 700 K, at no pressure. r²SCAN relaxed the cells to zero pressure, though a cube keeps a shear stress of about 1 GPa, and aged them: it put a vacancy (neutral, and +2) or a proton at each O, or a hydride beside each metal atom, relaxed, undid that and relaxed again, and kept any form that was over 0.04 eV lower with no O–O or metal–metal bond. A wider search can still find lower ones. A sputtered or ALD film isn't made so, and its structure may differ.", "known_errors": "At 14 sites of seven such defects in two compositions, r²SCAN's search was repeated with about twice the starts and paths. Two, of F and Cl in an O's place, found lower starts and hadn't ended. Of the others' 14 lowest barriers, eight stayed within 0.05 eV, and six fell, by 3 to 23%, so a lower hop is often missed. Converged again in cells four times as large, in r²SCAN at the lower cutoff, 13 barriers moved by 0.06 eV (root mean square; 4% of their mean), and one of them by about 20%. Another, which moves 26 atoms, didn't converge there. At the same structures, 94 r²SCAN barriers, none of them O₂'s, differed in VASP by 0.05 eV (root mean square; 4% of their mean), and the oxide ion's by 9%. Against the RPA at the same structures, 131 barriers of F, Cl, N₂ and the oxide ion differed by 8% in r²SCAN, 4% in HSE06, 5% in DD-PBE0 and 14% in HISS (root mean squares, over their mean of 1.3 eV). These defects' prefactors weren't tested, and nor was the harmonic approximation.", "lab_check": "We know of no measured barrier or rate that is surely this defect's, so these values are unchecked.", "cell": {"atoms": "In54 Ga18 O108", "side_Å": 13.27, "film's_density_g/cm³": 6.51}, "site": "cell 1, site 102, an O that was chosen at random, apart from its cell's others", "charges": [{"charge": "−1", "start": {"it_is": "a chloride ion", "its_anions": [{"atom": "Cl", "its_metals_(and_how_many_O_each_has)": "In at 2.63 Å (6 O), In at 2.72 Å (5 O), In at 2.84 Å (6 O)", "Bader_charge_e": -0.68}]}, "search": "21 relaxations at neighbouring places, 35 NEBs and 22 saddles, some of which may be the same", "hops": [{"hop": "Cl moves to another place", "its_move_Å": 4.72, "its_metals": {"kept": "none", "lost": "In3", "gained": "In3"}, "saddles_on_the_way": 2, "film's_change": {"furthest_move": "Cl by 4.72 Å", "move_over_0.5_Å": "1 Cl, 4 O and 1 In", "bonds_broken": "3 In–O and 1 Ga–O", "bonds_made": "1 In–O"}, "saddle": {"its_unstable_mode_moves_most": "Cl", "its_anions": [{"atom": "Cl", "its_metals_(and_how_many_O_each_has)": "In at 2.43 Å (5 O), In at 2.43 Å (5 O)", "Bader_charge_e": -0.65}], "atoms_within_3.5_Å_of_the_moving_Cl_xyz": "Cl 0.00 0.00 0.00; In -1.09 1.88 1.07; In 1.92 -1.21 0.86; O -1.48 0.33 -2.15; O 0.96 -2.41 -0.96; O 0.26 -2.05 1.92; O -0.18 2.86 -0.73; O 1.01 2.21 1.72; In -0.55 -1.61 -2.48; Ga -0.87 2.09 -2.27; O -2.97 1.51 0.10; In -0.50 -3.30 0.37; Ga -3.12 0.34 -1.33; O -1.72 0.80 2.86; In 1.89 2.89 -0.15", "imaginary_wavenumber_cm⁻¹": 48}, "end": {"it_is": "a chloride ion", "its_anions": [{"atom": "Cl", "its_metals_(and_how_many_O_each_has)": "In at 2.45 Å (5 O), In at 2.64 Å (5 O), In at 2.82 Å (5 O)", "Bader_charge_e": -0.66}]}, "end_over_the_start_eV": {"r²SCAN": 1.12, "HSE06": 1.01, "DD-PBE0": 1.0, "HISS": 0.87, "HSE06, relaxed": 1.0}, "barrier_eV": {"r²SCAN": 1.65, "HSE06": 1.56, "DD-PBE0": 1.56, "HISS": 1.5}, "barrier's_range_across_methods": {"eV": 0.14, "percent_of_their_mean": 9}, "zero-point_change_eV": 0.04, "rates": {"100 °C": {"prefactor_THz": 0.36, "log10_of_the_rate_per_second": {"r²SCAN": -10.7, "HSE06": -9.5, "DD-PBE0": -9.5, "HISS": -8.8}, "range_in_decades": 1.9}, "250 °C": {"prefactor_THz": 0.43, "log10_of_the_rate_per_second": {"r²SCAN": -4.2, "HSE06": -3.4, "DD-PBE0": -3.4, "HISS": -2.9}, "range_in_decades": 1.4}, "400 °C": {"prefactor_THz": 0.46, "log10_of_the_rate_per_second": {"r²SCAN": -0.7, "HSE06": 0.0, "DD-PBE0": 0.0, "HISS": 0.4}, "range_in_decades": 1.1}}, "notes": ["At the saddle, a run in relaxed HSE06 failed."]}, {"hop": "Cl moves to another place", "its_move_Å": 3.68, "its_metals": {"kept": "In", "lost": "In2", "gained": "In4"}, "saddles_on_the_way": 2, "film's_change": {"furthest_move": "Cl by 3.68 Å", "move_over_0.5_Å": "1 Cl, 3 O and 1 In", "bonds_broken": "2 In–O and 1 Ga–O", "bonds_made": "2 In–O"}, "saddle": {"its_unstable_mode_moves_most": "Cl", "its_anions": [{"atom": "Cl", "its_metals_(and_how_many_O_each_has)": "In at 2.56 Å (5 O), In at 2.63 Å (5 O), In at 2.67 Å (6 O), In at 2.81 Å (5 O)", "Bader_charge_e": -0.65}], "atoms_within_3.5_Å_of_the_moving_Cl_xyz": "Cl 0.00 0.00 0.00; In -0.66 0.26 -2.46; O 1.21 -1.67 1.56; In 2.59 -0.04 -0.46; O -2.03 0.98 1.41; In -0.17 -0.41 2.64; O 1.40 0.21 -2.35; In 0.55 -2.76 -0.10; O -0.98 2.15 -1.56; O -2.69 -0.05 -1.86; In -2.75 1.80 -0.40; O 2.27 -2.09 -1.28; O -1.71 -1.84 2.21; O 2.93 1.77 0.62; O -1.30 -3.09 -1.02", "imaginary_wavenumber_cm⁻¹": 83}, "end": {"it_is": "a chloride ion", "its_anions": [{"atom": "Cl", "its_metals_(and_how_many_O_each_has)": "In at 2.48 Å (5 O), In at 2.50 Å (5 O), In at 2.71 Å (4 O), In at 2.97 Å (5 O), In at 2.99 Å (6 O)", "Bader_charge_e": -0.65}]}, "end_over_the_start_eV": {"r²SCAN": 1.54, "HSE06": 1.53, "DD-PBE0": 1.53, "HISS": 1.56, "HSE06, relaxed": 1.52}, "barrier_eV": {"r²SCAN": 2.07, "HSE06": 1.97, "DD-PBE0": 1.97, "HISS": 1.92, "HSE06, relaxed": 1.96}, "barrier's_range_across_methods": {"eV": 0.16, "percent_of_their_mean": 8}, "zero-point_change_eV": 0.04, "rates": {"100 °C": {"prefactor_THz": 1.4, "log10_of_the_rate_per_second": {"r²SCAN": -15.9, "HSE06": -14.4, "DD-PBE0": -14.5, "HISS": -13.7, "HSE06, relaxed": -14.4}, "range_in_decades": 2.1}, "250 °C": {"prefactor_THz": 1.9, "log10_of_the_rate_per_second": {"r²SCAN": -7.7, "HSE06": -6.7, "DD-PBE0": -6.7, "HISS": -6.2, "HSE06, relaxed": -6.6}, "range_in_decades": 1.5}, "400 °C": {"prefactor_THz": 2.2, "log10_of_the_rate_per_second": {"r²SCAN": -3.2, "HSE06": -2.4, "DD-PBE0": -2.4, "HISS": -2.0, "HSE06, relaxed": -2.4}, "range_in_decades": 1.2}}}], "barriers_of_the_other_hops_that_were_found,_in_r²SCAN_at_the_lower_cutoff_eV": [2.09, 2.19], "notes": ["r²SCAN's search also met a minimum 0.15 eV under the start, with the defect 6.3 Å away and 16 of the atoms moved by over 0.5 Å. That may be a gain of the film's own."]}], "note_on_the_runs": "A run of rough relaxations has up to four, with the time of all and the steps of the longest.", "run_times": ["rough r²SCAN relaxations of a search, in our DFT code, 6 runs (181 atoms): 298 to 1,865 s each on 4 vCPUs (AMD EPYC, Intel Xeon).", "rough r²SCAN bands, with their saddles and descents, in our DFT code, 35 runs (181 atoms): 507 to 7,380 s each on 4 vCPUs (AMD EPYC, Intel Xeon).", "r²SCAN saddle search and single point, in our DFT code, 2 runs (181 atoms): 371 to 983 s each on 8 vCPUs (Intel Xeon).", "single points in HSE06, DD-PBE0, HISS, with the search for lower states, in our DFT code, 4 runs (181 atoms): 49 to 72 s each on one H100.", "r²SCAN relaxation and single point, in our DFT code, 2 runs (181 atoms): 307 to 446 s each on 8 vCPUs (Intel Xeon).", "HSE06 relaxation and single point, in our DFT code, 2 runs (181 atoms): 26 to 29 s each on one H100.", "the whole cell's rough r²SCAN force constants, by finite differences, in our DFT code, 3 runs (181 atoms): 230 to 251 s each on one H100.", "HSE06 saddle search and single point, in our DFT code (181 atoms): 44 s on one H100."]}